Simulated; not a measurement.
{"material": "I-43d Bi₄Ge₃O₁₂(110) on R-3 ZnTiO₃(10-14)", "family": "junctions of semiconductors and insulators", "design": {"substrate": "ZnTiO3", "film": "Bi4Ge3O12", "fit": 1}, "method": "One abrupt interface between two stoichiometric slabs in vacuum, at 0 K, with the film strained to the substrate. Indices are on the axes of each space group's standard setting. Each crystal was relaxed beforehand in r²SCAN+rVV10 in VASP. The learned potential PET-MAD ranked its faces and endings, and with D3 chose the arrangement, and but for magnetic metals and some other magnets set the film's thinning and inner displacements and each slab's far face, which DFT holds as they are. r²SCAN+rVV10 in our DFT code (PAW, 480 eV, dipole correction) relaxed up to 6 Å on each side of the interface, and the same atoms of each slab alone, for up to three pairs of endings. The values are those of the pair with the highest work of separation less the cost of its two cuts, which is the potential's less what the bare slabs gain in DFT. That pair's bare film is then compared, by its shape, with a table, made once beforehand, of the substrates that this library's calculations relaxed for the same cut of its face. Here the most like of them lies clearly above the lowest in a cell that tiles this one, of those with no more paired anions. So the film is also started from that lowest slab, strained to fit, and relaxed and run in the same way as the search's. It ends 0.20 J/m² lower, so the work of separation, the film's bare levels and the dipole are that film's. The field that carries the film's band edges to the interface in the joined cell is still fitted with the search's own film. Band edges are those of the unstrained bulk crystals in HSE06, plus any spin–orbit shift, lined up by the atoms' potentials in each slab's middle, and followed to the interface along any field there. The spin–orbit shifts of Bi₄Ge₃O₁₂ are HSE06's own, on that build. They're how far the whole zone's edges move, against the mean potential, when the coupling is turned on. The spin–orbit shifts of ZnTiO₃ are from r²SCAN in VASP.", "check_against_measurements": {"summary": "The valence offsets were compared with published measurements on 103 pairs, whatever face was measured, and the conduction offsets on 40, many of them derived from measured gaps. They were 0.91 and 0.93 eV off (root mean square). Half of the valence offsets were within 0.38 eV, but 19 missed by over 1 eV, and the worst by 3.9 eV. Sorted afterwards, those with a face that is said to be made neutral by a partly filled plane, or with a warning of a field, did no better than predicting no change, and those with a gap of over 6 eV were about 1.2 eV off. The work and the dipole are unchecked. About a fifth of the library was added after this comparison: most of its magnets, ordered alloys and semimetals, every crystal of over 24 atoms, and those with Pr, Nd or a noble gas.", "properties": {"valence offset": {"bar": "missed, with a mean error in a change of 0.92 eV, against a bar of 0.35 and 1.76 for predicting no change", "least_change_taken_as_resolved": "0.95 eV"}, "conduction offset": {"bar": "missed, with a mean error in a change of 0.70 eV, against a bar of 0.35 and 1.42 for predicting no change", "least_change_taken_as_resolved": "0.95 eV"}}}, "known_limit": "Our DFT code often warns that a k-mesh, which is shifted off Γ, lacks the crystal's symmetry. For 107 bulk crystals with that warning, the HSE06 gaps were within 0.1 eV of VASP's. Its effect on the slabs is untested.", "warnings": ["Only those faces of Bi₄Ge₃O₁₂ that have small cells were tried, so it may have one of lower energy.", "Nothing tests how far the two crystals would react in time, or whether this interface could be grown. Other faces, endings or oxygen contents can give very different values."], "caution": "Some of these results are doubtful; see the notes after them.", "substrate": {"formula": "ZnTiO3", "space_group": "R-3", "lattice_lengths_A": [5.069, 5.069, 13.822], "face": "(10-14)", "cells_in_the_ending": 1, "outer_planes_before_relaxing": "O, O₂ at 0.7 Å, ZnTi at 1.1 Å, ZnTi at 1.5 Å (the cut goes through a plane of O₂, and leaves it partly filled, with O)", "on_the_relaxed_bare_face": "each element's outermost atom lies at a depth of 0.0 Å for O, 1.0 Å for Ti and 1.1 Å for Zn", "hse06_gap_eV": 4.74, "r2scan_rvv10_gap_without_spin_orbit_coupling_eV": 3.45, "spin_orbit_coupling_included": true, "bare_ionisation_energy_eV": 8.33, "bare_electron_affinity_eV": 3.6}, "film": {"formula": "Bi4Ge3O12", "space_group": "I-43d", "lattice_lengths_A": [10.468, 10.468, 10.468], "face": "(110)", "cells_in_the_ending": 1, "outer_planes_before_relaxing": "Bi, O₂ at 0.5 Å, GeO₂ at 1.1 Å, BiO at 1.3 Å (the cut goes through a plane of Bi₂, and leaves it partly filled, with Bi)", "on_the_relaxed_bare_face": "each element's outermost atom lies at a depth of 0.0 Å for O, 0.7 Å for Bi and 1.3 Å for Ge", "note": "The lattice lengths are the unstrained crystal's, and the bare levels the strained film's.", "hse06_gap_eV": 4.44, "r2scan_rvv10_gap_without_spin_orbit_coupling_eV": 4.15, "spin_orbit_coupling_included": true, "bare_ionisation_energy_eV": 7.39, "bare_electron_affinity_eV": 2.95}, "fit": "1 cell of Bi₄Ge₃O₁₂(110) on 2 of ZnTiO₃(10-14), with [1-11] along [3-2-1-1], in 75.5 Å² and 235 atoms; the film is strained by +0.6% and −3.1% in the plane and +0.9% along its normal", "values": {"valence_offset_eV": 0.42, "conduction_offset_eV": 0.12, "work_of_separation_J_per_m2": 0.97, "shortest_distance_across_A": 1.77, "interface_dipole_eV": -0.53, "alignment": "between types I and II, as the two conduction edges are nearly level"}, "standard_errors": {}, "definitions": {"valence_offset_eV": "The film's valence edge less the substrate's.", "conduction_offset_eV": "The film's conduction edge less the substrate's.", "work_of_separation_J_per_m2": "The energy to part the interface into two relaxed slabs, with the film still strained.", "shortest_distance_across_A": "The shortest distance between an atom of the substrate and one of the film.", "interface_dipole_eV": "How far joining raises the film's levels against the substrate's, from where a common vacuum level puts them."}, "search": ["the learned potential PET-MAD, with D3's dispersion, relaxed 64 placings of 2 pairs of endings, and has a work of separation of 1.19 J/m² for this one, against its own bare slabs", "ZnTiO₃ ends, before relaxing and in one cell of its face, in O, O₂ at 0.7 Å, ZnTi at 1.1 Å, ZnTi at 1.5 Å (the cut goes through a plane of O₂, and leaves it partly filled, with O)", "Bi₄Ge₃O₁₂ ends, before relaxing and in one cell of its face, in Bi, O₂ at 0.5 Å, GeO₂ at 1.1 Å, BiO at 1.3 Å (the cut goes through a plane of Bi₂, and leaves it partly filled, with Bi)"], "other_endings": ["with Bi₄Ge₃O₁₂ ending in O, Bi at 0.6 Å, O at 1.0 Å, GeO₂ at 1.7 Å (the cut goes through a plane of GeO₂, and leaves it partly filled, with O), the search's own cells rank 0.21 J/m² behind in the same DFT, and that pair was taken no further"], "bonding": "shortest distance across 1.77 Å (Ge–O, the film's atom first); contacts within 1.17 times their covalent radii and 0.7 Å of both atoms' shortest: Ge–O 1.3 per nm² at 1.77 Å, O–Zn 4.0 per nm² at 2.00–2.09 Å, O–Ti 1.3 per nm² at 2.11 Å, Bi–O 1.3 per nm² at 2.27 Å", "structure": {"cell_A": [[5.069, 7.449, 0.0], [-5.069, 7.449, 0.0], [0.0, 0.0, 50.4]], "symbols": "O O O Ti Zn Zn Ti O O O O O O Ti Zn Zn Ti O O O O O O Ti Zn Zn Ti O O O O O O Ti Zn Zn Ti O O O O O O Ti Zn Zn Ti O O O O O O Ti Zn Zn Ti O O O O O O Ti Zn Zn Ti O O O O O O Ti Zn Zn Ti O O O O O O Ti Zn Zn Ti O O O O O O Ti Zn Zn Ti O O O O O O Ti Zn Zn Ti O O O O O O Ti Zn Zn Ti O O O O O O Ti Zn Zn Ti O O O O O O Ti Zn Zn Ti O O O Bi O O Ge O O Bi O O Ge O O Bi O O Ge O O Bi Bi O O Ge O O Bi O O Ge O O Bi O O Ge O O Bi Bi O O Ge O O Bi O O Ge O O Bi O O Ge O O Bi Bi O O Ge O O Bi O O Ge O O Bi O O Ge O O Bi Bi O O Ge O O Bi O O Ge O O Bi O O Ge O O Bi", "substrate_atoms": 140, "positions_from_the_learned_potential_A": [[-1.58, 7.52, 6.56], [-0.71, 12.28, 7.24], [0.75, 1.16, 7.24], [-0.25, 6.61, 7.51], [-0.13, 2.86, 7.71], [2.59, 4.57, 8.1], [-2.69, 8.11, 7.85], [1.58, 6.26, 8.06], [-1.97, 9.9, 8.25], [3.99, 7.14, 9.05], [0.97, 3.59, 9.21], [-3.29, 8.34, 9.92], [-1.72, 11.97, 10.03], [-2.57, 10.03, 10.22], [2.51, 6.35, 10.34], [-0.04, 0.45, 10.6], [-0.02, 4.13, 10.72], [-0.88, 9.69, 10.94], [0.7, 5.84, 11.01], [1.53, 3.18, 11.73], [3.52, 7.0, 11.93], [-0.7, 11.81, 12.64], [-4.22, 7.95, 12.68], [0.0, 6.08, 12.95], [0.0, 2.29, 13.03], [2.53, 3.91, 13.34], [-2.53, 7.57, 13.42], [1.68, 5.7, 13.7], [-1.83, 9.29, 13.73], [4.09, 6.65, 14.45], [0.98, 3.0, 14.64], [-3.23, 7.81, 15.36], [-1.68, 11.4, 15.39], [-2.53, 9.53, 15.67], [2.53, 5.74, 15.74], [-0.0, 7.36, 16.06], [0.0, 3.57, 16.13], [-0.85, 9.15, 16.41], [0.7, 5.29, 16.44], [1.55, 2.65, 17.16], [3.52, 6.45, 17.36], [-0.7, 11.26, 18.07], [0.85, 7.4, 18.11], [-0.0, 5.53, 18.39], [0.0, 1.74, 18.46], [-2.53, 10.81, 18.77], [2.53, 7.02, 18.85], [1.68, 5.15, 19.13], [-1.83, 8.74, 19.16], [4.1, 6.1, 19.87], [0.99, 2.45, 20.09], [1.84, 7.25, 20.79], [-1.69, 10.85, 20.92], [-2.53, 8.95, 21.08], [2.55, 5.24, 21.13], [0.03, 6.81, 21.5], [-0.02, 3.0, 21.6], [-0.84, 8.59, 21.78], [0.78, 4.67, 21.93], [-3.53, 9.47, 22.61], [3.54, 5.85, 22.8], [-0.6, 10.67, 23.53], [0.92, 6.88, 23.61], [0.06, 4.94, 23.9], [0.21, 1.24, 24.13], [-2.48, 10.84, 23.43], [2.62, 6.58, 24.3], [1.72, 4.59, 24.58], [-1.82, 8.11, 24.53], [-0.88, 12.83, 25.3], [3.49, 7.52, 6.56], [-0.71, 4.83, 7.24], [0.75, 8.61, 7.24], [-0.25, 14.06, 7.51], [-0.13, 10.31, 7.71], [-2.48, 4.57, 8.1], [2.38, 8.11, 7.85], [-3.49, 6.26, 8.06], [3.1, 9.9, 8.25], [-1.08, 7.14, 9.05], [0.97, 11.04, 9.21], [1.78, 8.34, 9.92], [-1.72, 4.52, 10.03], [2.49, 10.03, 10.22], [-2.56, 6.35, 10.34], [-0.04, 7.9, 10.6], [-0.02, 11.58, 10.72], [-0.88, 2.24, 10.94], [0.7, 13.28, 11.01], [1.53, 10.63, 11.73], [-1.55, 7.0, 11.93], [-0.7, 4.36, 12.64], [0.85, 7.95, 12.68], [-0.0, 13.53, 12.95], [-0.0, 9.74, 13.03], [-2.53, 3.91, 13.34], [2.53, 7.57, 13.42], [-3.39, 5.7, 13.7], [3.23, 9.29, 13.73], [-0.98, 6.65, 14.45], [0.98, 10.45, 14.64], [1.83, 7.81, 15.36], [-1.68, 3.95, 15.39], [2.53, 9.53, 15.67], [-2.53, 5.74, 15.74], [-0.0, 14.81, 16.06], [-0.0, 11.02, 16.13], [-0.85, 1.7, 16.41], [0.7, 12.74, 16.44], [1.55, 10.1, 17.16], [-1.55, 6.45, 17.36], [-0.7, 3.81, 18.07], [-4.22, 7.4, 18.11], [-0.0, 12.98, 18.39], [-0.0, 9.19, 18.46], [2.53, 10.81, 18.77], [-2.53, 7.02, 18.85], [-3.39, 5.15, 19.13], [3.23, 8.74, 19.16], [-0.97, 6.1, 19.86], [0.99, 9.9, 20.06], [-3.24, 7.25, 20.79], [-1.67, 3.4, 20.83], [2.56, 8.97, 21.12], [-2.54, 5.17, 21.12], [-0.01, 14.27, 21.52], [0.05, 10.42, 21.57], [4.23, 8.59, 21.77], [0.72, 12.18, 21.85], [1.57, 9.54, 22.58], [-1.45, 5.89, 22.65], [-0.64, 3.21, 23.57], [-4.17, 6.84, 23.64], [0.14, 12.45, 23.75], [0.1, 8.66, 24.03], [2.64, 10.1, 24.46], [-2.34, 6.4, 24.13], [1.76, 12.01, 24.44], [3.4, 8.17, 24.46], [-1.06, 5.55, 25.2], [-2.29, 10.79, 43.84], [0.68, 3.5, 43.75], [0.81, 10.3, 43.72], [-2.18, 7.08, 43.05], [-3.24, 5.94, 43.65], [-2.65, 8.72, 43.03], [1.65, 8.38, 43.23], [3.69, 8.89, 43.3], [-1.08, 12.68, 43.13], [-0.49, 2.78, 42.64], [-0.57, 6.94, 42.52], [-1.58, 4.07, 42.16], [1.28, 11.72, 42.27], [-2.49, 11.15, 41.73], [1.9, 6.56, 41.54], [3.19, 5.41, 41.59], [1.48, 9.35, 41.31], [0.21, 2.2, 41.1], [-2.77, 9.32, 40.51], [-0.18, 5.67, 40.73], [-2.32, 6.16, 40.41], [-0.95, 13.11, 40.14], [0.67, 9.1, 39.78], [-0.62, 10.25, 39.6], [-0.06, 7.53, 39.52], [3.97, 8.22, 39.48], [-4.05, 7.83, 39.16], [1.93, 3.47, 39.1], [-3.14, 6.34, 38.87], [1.94, 9.29, 38.6], [1.1, 12.3, 38.45], [-1.05, 11.94, 38.23], [-0.14, 5.09, 38.19], [-0.58, 2.32, 38.02], [0.66, 3.55, 37.92], [3.93, 7.01, 37.63], [-2.29, 6.8, 37.4], [-0.16, 6.96, 37.01], [2.38, 10.68, 36.97], [0.24, 10.53, 36.58], [1.4, 3.28, 36.35], [3.19, 7.28, 36.06], [1.96, 6.04, 35.96], [2.39, 8.82, 35.78], [-3.58, 8.21, 35.74], [-1.43, 8.58, 35.53], [-0.6, 5.57, 35.38], [-0.6, 10.07, 35.11], [4.46, 7.19, 34.85], [-1.48, 11.52, 34.69], [1.48, 4.48, 34.51], [-2.53, 3.81, 34.47], [-3.17, 6.56, 34.34], [-1.86, 5.41, 34.18], [-3.67, 9.42, 33.9], [0.25, 9.7, 33.63], [2.37, 9.44, 33.25], [-0.16, 13.17, 33.26], [2.78, 5.97, 32.88], [-1.14, 5.7, 32.61], [0.67, 1.68, 32.33], [-0.63, 2.84, 32.17], [0.01, 0.09, 32.04], [-1.06, 8.2, 32.0], [1.05, 7.79, 31.82], [1.92, 10.91, 31.66], [1.97, 6.38, 31.37], [-3.18, 9.25, 31.1], [1.07, 4.91, 30.95], [-1.11, 4.5, 30.78], [-0.1, 12.5, 30.76], [-0.6, 9.75, 30.53], [0.65, 10.96, 30.43], [-1.05, 6.97, 30.22], [2.86, 6.78, 29.92], [-0.11, 14.44, 29.58], [2.27, 3.36, 29.59], [0.24, 3.15, 28.77], [1.45, 10.72, 28.87], [-1.63, 7.36, 28.64], [-2.58, 5.92, 28.42], [-2.69, 8.77, 28.37], [1.68, 8.43, 27.44], [4.1, 8.2, 27.85], [-0.35, 12.96, 27.98], [-0.27, 2.27, 27.32], [-0.51, 7.75, 27.37], [-1.7, 3.02, 26.6], [1.72, 11.93, 27.1], [2.57, 3.98, 27.34], [2.18, 6.6, 26.36], [3.38, 5.43, 26.88], [1.05, 9.39, 25.62], [0.89, 1.88, 25.99], [-1.98, 9.44, 26.34]], "relaxed_positions_A": [[-1.58, 7.52, 6.56], [-0.71, 12.28, 7.24], [0.75, 1.16, 7.24], [-0.25, 6.61, 7.51], [-0.13, 2.86, 7.71], [2.59, 4.57, 8.1], [-2.69, 8.11, 7.85], [1.58, 6.26, 8.06], [-1.97, 9.9, 8.25], [3.99, 7.14, 9.05], [0.97, 3.59, 9.21], [-3.29, 8.34, 9.92], [-1.72, 11.97, 10.03], [-2.57, 10.03, 10.22], [2.51, 6.35, 10.34], [-0.04, 0.45, 10.6], [-0.02, 4.13, 10.72], [-0.88, 9.69, 10.94], [0.7, 5.84, 11.01], [1.53, 3.18, 11.73], [3.52, 7.0, 11.93], [-0.7, 11.81, 12.64], [-4.22, 7.95, 12.68], [0.0, 6.08, 12.95], [0.0, 2.29, 13.03], [2.53, 3.91, 13.34], [-2.53, 7.57, 13.42], [1.68, 5.7, 13.7], [-1.83, 9.29, 13.73], [4.09, 6.65, 14.45], [0.98, 3.0, 14.64], [-3.23, 7.81, 15.36], [-1.68, 11.4, 15.39], [-2.53, 9.53, 15.67], [2.53, 5.74, 15.74], [0.0, 7.36, 16.06], [0.0, 3.57, 16.13], [-0.85, 9.15, 16.41], [0.7, 5.29, 16.44], [1.55, 2.65, 17.16], [3.52, 6.45, 17.36], [-0.7, 11.26, 18.07], [0.85, 7.4, 18.11], [0.0, 5.53, 18.39], [0.0, 1.74, 18.46], [-2.53, 10.81, 18.77], [2.53, 7.02, 18.85], [1.68, 5.15, 19.13], [-1.83, 8.74, 19.16], [4.1, 6.1, 19.87], [1.0, 2.45, 20.09], [1.84, 7.25, 20.79], [-1.68, 10.85, 20.92], [-2.52, 8.95, 21.08], [2.55, 5.24, 21.14], [0.04, 6.81, 21.51], [-0.02, 3.0, 21.6], [-0.84, 8.59, 21.79], [0.77, 4.68, 21.93], [-3.53, 9.47, 22.61], [3.54, 5.86, 22.8], [-0.6, 10.67, 23.54], [0.92, 6.89, 23.61], [0.07, 4.94, 23.91], [0.22, 1.24, 24.13], [-2.48, 10.82, 23.46], [2.62, 6.59, 24.29], [1.73, 4.6, 24.58], [-1.82, 8.11, 24.53], [-0.88, 12.84, 25.3], [3.49, 7.52, 6.56], [-0.71, 4.83, 7.24], [0.75, 8.61, 7.24], [-0.25, 14.06, 7.51], [-0.13, 10.31, 7.71], [-2.48, 4.57, 8.1], [2.38, 8.11, 7.85], [-3.49, 6.26, 8.06], [3.1, 9.9, 8.25], [-1.08, 7.14, 9.05], [0.97, 11.04, 9.21], [1.78, 8.34, 9.92], [-1.72, 4.52, 10.03], [2.49, 10.03, 10.22], [-2.56, 6.35, 10.34], [-0.04, 7.9, 10.6], [-0.02, 11.58, 10.72], [-0.88, 2.24, 10.94], [0.7, 13.28, 11.01], [1.53, 10.63, 11.73], [-1.55, 7.0, 11.93], [-0.7, 4.36, 12.64], [0.85, 7.95, 12.68], [0.0, 13.53, 12.95], [0.0, 9.74, 13.03], [-2.53, 3.91, 13.34], [2.53, 7.57, 13.42], [-3.39, 5.7, 13.7], [3.23, 9.29, 13.73], [-0.98, 6.65, 14.45], [0.98, 10.45, 14.64], [1.83, 7.81, 15.36], [-1.68, 3.95, 15.39], [2.53, 9.53, 15.67], [-2.53, 5.74, 15.74], [0.0, 14.81, 16.06], [0.0, 11.02, 16.13], [-0.85, 1.7, 16.41], [0.7, 12.74, 16.44], [1.55, 10.1, 17.16], [-1.55, 6.45, 17.36], [-0.7, 3.81, 18.07], [-4.22, 7.4, 18.11], [0.0, 12.98, 18.39], [0.0, 9.19, 18.46], [2.53, 10.81, 18.77], [-2.53, 7.02, 18.85], [-3.39, 5.15, 19.13], [3.23, 8.74, 19.16], [-0.97, 6.1, 19.86], [0.99, 9.9, 20.06], [-3.24, 7.25, 20.79], [-1.67, 3.4, 20.83], [2.56, 8.97, 21.12], [-2.53, 5.17, 21.12], [-0.01, 14.27, 21.52], [0.05, 10.42, 21.57], [4.23, 8.6, 21.77], [0.72, 12.18, 21.85], [1.57, 9.54, 22.59], [-1.45, 5.9, 22.66], [-0.64, 3.22, 23.57], [-4.17, 6.84, 23.64], [0.15, 12.46, 23.75], [0.09, 8.67, 24.04], [2.65, 10.1, 24.49], [-2.34, 6.4, 24.14], [1.76, 12.01, 24.45], [3.41, 8.18, 24.46], [-1.05, 5.56, 25.2], [-2.29, 10.78, 43.84], [0.68, 3.49, 43.75], [0.81, 10.3, 43.72], [-2.18, 7.07, 43.05], [-3.25, 5.93, 43.65], [-2.65, 8.72, 43.03], [1.65, 8.37, 43.23], [3.68, 8.88, 43.29], [-1.08, 12.67, 43.13], [-0.49, 2.77, 42.64], [-0.57, 6.93, 42.52], [-1.58, 4.07, 42.15], [1.27, 11.71, 42.26], [-2.5, 11.14, 41.73], [1.9, 6.55, 41.54], [3.19, 5.4, 41.59], [1.47, 9.34, 41.3], [0.21, 2.19, 41.09], [-2.78, 9.31, 40.51], [-0.19, 5.66, 40.73], [-2.32, 6.15, 40.41], [-0.95, 13.1, 40.14], [0.66, 9.09, 39.77], [-0.63, 10.25, 39.6], [-0.06, 7.52, 39.52], [3.97, 8.21, 39.48], [-4.05, 7.82, 39.16], [1.92, 3.46, 39.1], [-3.14, 6.33, 38.86], [1.93, 9.28, 38.59], [1.1, 12.29, 38.45], [-1.05, 11.93, 38.23], [-0.15, 5.09, 38.19], [-0.58, 2.31, 38.01], [0.65, 3.55, 37.91], [3.92, 7.0, 37.63], [-2.3, 6.79, 37.4], [-0.16, 6.95, 37.0], [2.37, 10.67, 36.97], [0.24, 10.52, 36.57], [1.39, 3.28, 36.35], [3.18, 7.27, 36.06], [1.95, 6.04, 35.96], [2.39, 8.81, 35.78], [-3.59, 8.2, 35.74], [-1.44, 8.57, 35.52], [-0.61, 5.56, 35.38], [-0.61, 10.06, 35.11], [4.45, 7.18, 34.85], [-1.49, 11.51, 34.68], [1.47, 4.47, 34.5], [-2.53, 3.8, 34.47], [-3.17, 6.55, 34.34], [-1.87, 5.4, 34.18], [-3.68, 9.41, 33.9], [0.24, 9.69, 33.62], [2.37, 9.44, 33.25], [-0.16, 13.16, 33.26], [2.78, 5.96, 32.88], [-1.15, 5.69, 32.6], [0.67, 1.67, 32.33], [-0.64, 2.83, 32.17], [0.0, 0.08, 32.04], [-1.06, 8.19, 32.0], [1.05, 7.78, 31.82], [1.92, 10.91, 31.65], [1.96, 6.37, 31.37], [-3.19, 9.25, 31.09], [1.07, 4.9, 30.95], [-1.1, 4.49, 30.79], [-0.12, 12.49, 30.75], [-0.6, 9.73, 30.52], [0.65, 10.95, 30.43], [-1.06, 6.96, 30.23], [2.86, 6.77, 29.91], [-0.12, 14.43, 29.58], [2.27, 3.36, 29.6], [0.25, 3.14, 28.77], [1.45, 10.71, 28.87], [-1.63, 7.35, 28.64], [-2.59, 5.92, 28.41], [-2.69, 8.77, 28.37], [1.67, 8.42, 27.44], [4.08, 8.21, 27.84], [-0.35, 12.96, 27.98], [-0.27, 2.26, 27.32], [-0.51, 7.75, 27.37], [-1.68, 3.04, 26.59], [1.72, 11.92, 27.1], [2.55, 3.98, 27.33], [2.18, 6.6, 26.36], [3.38, 5.43, 26.87], [1.05, 9.39, 25.64], [0.9, 1.86, 25.99], [-1.98, 9.45, 26.36]], "largest_force_eV_per_A": 0.065}, "notes_on_the_results": {"warnings": ["ZnTiO₃'s bare levels, and so the dipole, are those of its partly filled plane, and may be far from a real surface's. So may the line-up, where the crystals hardly bond.", "Bi₄Ge₃O₁₂'s bare levels, and so the dipole, are those of its partly filled plane, and may be far from a real surface's. So may the line-up, where the crystals hardly bond.", "The joined cell has rearranged, moving an atom of O in Bi₄Ge₃O₁₂ by 1.2 Å, and another search could end elsewhere.", "Alone, the slab of Bi₄Ge₃O₁₂ has rearranged, moving an atom of O by 2.8 Å. Its bare levels are that slab's, and the work is measured against it.", "The joined cell is the search's own, and wasn't started again from the lower bare film, so it may not be the lowest. A lower one would have a higher work, and could have another line-up and dipole.", "The comparison with measurements had each search's own bare slabs and joined cell, so it doesn't test a work that is found this way.", "The comparison with measurements had no search of the whole zone, and took every spin–orbit shift from r²SCAN, so it doesn't test how the edges of Bi₄Ge₃O₁₂ are found here."]}, "run_times": ["structure search with the learned potential PET-MAD and D3 (235 atoms): 1,250 s on 16 vCPUs (AMD EPYC).", "r²SCAN+rVV10 potentials and edges of a bulk crystal in our DFT code, 2 runs (10 to 38 atoms): 10 to 28 s each on 16 vCPUs (AMD EPYC).", "HSE06 band edges of a bulk crystal in our DFT code (10 atoms): 10 s on 16 vCPUs (AMD EPYC).", "HSE06 band edges of a bulk crystal in our DFT code (38 atoms): 45 s on 60 vCPUs (AMD EPYC).", "r²SCAN+rVV10 relaxation of a slab in our DFT code, 5 runs (95 to 235 atoms): 84 to 730 s each on 16 vCPUs (AMD EPYC, Intel Xeon).", "r²SCAN+rVV10 single point of a slab in our DFT code, 2 runs (235 atoms): 427 to 469 s each on 60 vCPUs (Intel Xeon).", "r²SCAN+rVV10 single point of a slab in our DFT code, 3 runs (95 to 140 atoms): 116 to 305 s each on 16 vCPUs (Intel Xeon).", "r²SCAN+rVV10 relaxation of the film that starts from the table's slab in our DFT code (95 atoms): 135 s on 16 vCPUs (Intel Xeon).", "r²SCAN+rVV10 single point of the film that starts from the table's slab in our DFT code (95 atoms): 335 s on 16 vCPUs (Intel Xeon).", "HSE06 band edges of ZnTiO₃, at listed points and over the zone, in our DFT code (10 atoms): 15 s on 16 vCPUs (AMD EPYC).", "HSE06 band edges of Bi₄Ge₃O₁₂, at listed points and over the zone, in our DFT code (38 atoms): 43 s on 16 vCPUs (AMD EPYC).", "HSE06 band edges of Bi₄Ge₃O₁₂ over the zone, without and with spin–orbit coupling, each started from r²SCAN, in our DFT code (38 atoms): 4,048 s on 16 vCPUs (Intel Xeon)."]}